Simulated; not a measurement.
{"series": "Adsorption of the compounds M(NMe2)4 on Si(100)-(2×1), with one OH and one H on each dimer, and every OH on the same side of the row", "what_changes": "the central atom M", "about": "These values are gathered from the members' own records, and the series may have further members that aren't given here. A pair of members is compared in the methods that have both. The methods disagree on it if two put it in opposite orders, each by more than any stated margin, and it's otherwise too close to tell if one is within that margin. Signs are counted likewise. A percentage is null where the mean size is within the margin. Agreement between methods doesn't show that they're right.", "quantities": [{"quantity": "adsorption energy, in eV", "methods_and_checks": ["Plane-wave PAW DFT, with one adsorbate in a periodic slab's cell. A learned potential proposed the poses, r²SCAN+rVV10 relaxed the best, and the other functionals took its lowest structure, which they relaxed again on metals and left as it was elsewhere, so another form may be lower in them. Each value is for the lowest structure found in which the adsorbate stays whole, counted from the clean slab and the free adsorbate, and is negative for binding. A member that reacted in every start, or in effect in its lowest structure, is missing. Reactions weren't searched for and no barrier was calculated, so a member with no remark on a lower product may be only metastable too. Members can also differ in their cell, as each one's coverage shows, and unlike surfaces in their slab's thickness and in how fully they're ended."], "members": [{"member": "Ti(NMe2)4", "note": "0.8 per nm²; hydrogen-bonded; counted from a metastable form of the clean slab; its class is unchecked against measurements", "r²SCAN+rVV10": -0.96, "rev-vdW-DF2": -0.85, "RPBE-D3": -0.85, "HSE06-D3": -0.97, "ωB97M-V": -0.94}, {"member": "Zr(NMe2)4", "note": "0.8 per nm²; Zr bonded to the surface's O at 2.23 Å, hydrogen-bonded; counted from a metastable form of the clean slab; the search also met a lower product of a reaction, at -3.42 eV in r²SCAN+rVV10; its class is unchecked against measurements", "r²SCAN+rVV10": -1.13, "rev-vdW-DF2": -0.94, "RPBE-D3": -0.76, "HSE06-D3": -1.18, "ωB97M-V": -1.24}, {"member": "Mo(NMe2)4", "note": "0.8 per nm²; hydrogen-bonded; counted from a metastable form of the clean slab; its class is unchecked against measurements; its own record has a doubt", "r²SCAN+rVV10": -0.87, "rev-vdW-DF2": -0.84, "RPBE-D3": -0.81, "HSE06-D3": -0.95}, {"member": "Sn(NMe2)4", "note": "0.8 per nm²; hydrogen-bonded; counted from a metastable form of the clean slab; the search also met a lower product of a reaction, at -1.59 eV in r²SCAN+rVV10; its class is unchecked against measurements", "r²SCAN+rVV10": -1.19, "rev-vdW-DF2": -1.15, "RPBE-D3": -1.07, "HSE06-D3": -1.22, "ωB97M-V": -1.15}], "agreement": {"margin": 0.05, "all methods": {"on_each_member's_sign": {"agree": 4, "disagree": 0}, "on_each_pair's_order": {"agree": 2, "disagree": 2, "too_close_to_tell": 2}}, "rev-vdW-DF2 against r²SCAN+rVV10": {"on_each_member's_sign": {"agree": 4, "disagree": 0}, "on_each_pair's_order": {"agree": 5, "disagree": 0, "too_close_to_tell": 1}, "mean_difference": 0.0925, "mean_absolute_difference_as_percent_of_the_mean_size": 8.9, "mean_absolute_difference_in_changes_between_members_as_percent_of_their_mean_size": 48.7}, "RPBE-D3 against r²SCAN+rVV10": {"on_each_member's_sign": {"agree": 4, "disagree": 0}, "on_each_pair's_order": {"agree": 3, "disagree": 1, "too_close_to_tell": 2}, "mean_difference": 0.165, "mean_absolute_difference_as_percent_of_the_mean_size": 15.9, "mean_absolute_difference_in_changes_between_members_as_percent_of_their_mean_size": 83.2}, "HSE06-D3 against r²SCAN+rVV10": {"on_each_member's_sign": {"agree": 4, "disagree": 0}, "on_each_pair's_order": {"agree": 4, "disagree": 0, "too_close_to_tell": 2}, "mean_difference": -0.0425, "mean_absolute_difference_as_percent_of_the_mean_size": 4.1, "mean_absolute_difference_in_changes_between_members_as_percent_of_their_mean_size": 20.4}, "ωB97M-V against r²SCAN+rVV10": {"on_each_member's_sign": {"agree": 3, "disagree": 0}, "on_each_pair's_order": {"agree": 2, "disagree": 1}, "mean_difference": -0.0167, "mean_absolute_difference_as_percent_of_the_mean_size": 5.2, "mean_absolute_difference_in_changes_between_members_as_percent_of_their_mean_size": 65.2}}}]}